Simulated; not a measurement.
{"material": "amorphous Si₆₈Mg₃₂ oxynitride with 18% N", "family": "silicate, aluminate and oxynitride glasses", "design": {"Al": 0, "Mg": 32, "Sr": 0, "La": 0, "Y": 0, "Sc": 0, "Ta": 0, "Ti": 0, "nitrogen": 18}, "nominal_atomic_percent": {"Si": 26.76, "Mg": 12.59, "O": 49.73, "N": 10.92}, "method": "One small cell of this glass, which a learned potential quenched from the melt. r²SCAN in the DFT code relaxed the atoms without spin, in a cell whose volume the potential had set, and HSE06 was run on the result. A gap lies between a cell's highest filled and lowest empty levels at Γ, so tail and defect states count. The formation energy is from the elements' crystals and O₂ and N₂ molecules, with no correction. The quench is many orders of magnitude faster than any real melt's, and the glass has no hydrogen or pores, so a deposited film may be denser or lighter. This composition may crystallise, unmix or lose nitrogen when it is really melted.", "check_against_measurements": "None of these values has been checked against measurements.", "atoms_in_the_cell": {"Mg": 10, "N": 8, "O": 40, "Si": 21}, "shows_crystalline_order": false, "formation_energy_ev_per_atom": -2.572, "r2scan_gap_ev": 4.247, "hse06_gap_ev": 5.215, "relaxation": {"converged": true, "steps": 8, "energy_change_ev": -0.09, "largest_force_left_ev_per_angstrom": 0.031}, "structure_from_the_learned_potential": {"cubic_cell_side_angstrom": 10.025, "positions_angstrom": {"Mg": [[1.854, 4.562, 5.967], [6.621, 0.744, 7.689], [4.632, 2.46, 4.188], [6.646, 0.059, 3.766], [6.812, 4.343, 2.916], [7.199, 4.404, 7.452], [7.045, 7.55, 7.88], [0.19, 5.43, 3.238], [2.011, 5.931, 0.676], [8.079, 0.163, 0.949]], "N": [[8.543, 4.214, 9.603], [0.574, 8.472, 8.02], [7.973, 2.119, 1.663], [1.903, 0.53, 9.56], [4.572, 4.156, 2.639], [7.249, 6.049, 1.696], [0.367, 0.71, 7.042], [8.245, 2.669, 6.618]], "O": [[10.0, 5.646, 1.297], [3.949, 5.116, 0.069], [7.983, 9.274, 7.558], [3.686, 7.233, 8.541], [7.416, 1.438, 9.354], [4.768, 7.762, 6.208], [0.465, 3.577, 7.601], [6.085, 3.586, 0.455], [2.527, 9.643, 1.96], [5.536, 9.129, 8.241], [0.502, 2.025, 2.85], [0.795, 2.715, 5.39], [5.881, 7.275, 3.826], [8.742, 7.026, 9.531], [3.615, 2.52, 0.681], [8.838, 3.98, 3.385], [3.061, 2.369, 8.143], [0.421, 5.837, 5.246], [8.076, 6.262, 6.597], [2.663, 1.224, 4.035], [1.279, 3.299, 9.98], [2.111, 3.939, 3.79], [3.728, 5.94, 4.644], [5.636, 3.043, 7.539], [6.349, 0.849, 5.622], [9.467, 8.37, 5.6], [4.894, 0.672, 3.106], [3.589, 4.832, 7.549], [2.992, 9.486, 7.272], [2.363, 6.012, 2.481], [9.884, 9.713, 1.162], [0.87, 5.738, 8.919], [8.477, 6.802, 3.9], [7.361, 8.844, 2.4], [3.578, 8.618, 4.084], [5.984, 5.876, 8.339], [6.414, 3.243, 4.534], [1.404, 7.854, 0.315], [8.297, 1.426, 4.141], [3.57, 3.143, 5.704]], "Si": [[9.457, 9.242, 6.975], [4.571, 3.82, 0.986], [4.093, 3.25, 7.206], [2.452, 2.16, 9.627], [8.935, 2.43, 2.953], [3.438, 10.002, 3.236], [7.523, 2.796, 0.205], [0.318, 7.317, 9.184], [3.302, 5.042, 3.315], [4.232, 8.483, 7.596], [1.547, 2.4, 4.003], [1.589, 9.902, 7.99], [0.207, 4.177, 9.095], [4.485, 7.4, 4.661], [7.259, 7.279, 2.861], [8.511, 5.74, 0.638], [7.319, 2.147, 5.325], [9.111, 6.761, 5.441], [4.412, 5.775, 8.614], [9.876, 2.318, 6.684], [1.372, 9.492, 0.83]]}}, "structure_relaxed_by_dft": {"cubic_cell_side_angstrom": 10.025, "positions_angstrom": {"Mg": [[1.829, 4.53, 5.962], [6.619, 0.759, 7.683], [4.664, 2.443, 4.195], [6.682, 0.083, 3.759], [6.844, 4.353, 2.956], [7.2, 4.411, 7.442], [7.038, 7.556, 7.878], [0.236, 5.432, 3.251], [1.987, 5.937, 0.676], [8.097, 0.196, 0.966]], "N": [[8.529, 4.229, 9.614], [0.546, 8.478, 8.032], [7.928, 2.167, 1.698], [1.884, 0.526, 9.563], [4.59, 4.148, 2.62], [7.241, 6.046, 1.711], [0.347, 0.704, 7.061], [8.244, 2.667, 6.612]], "O": [[9.994, 5.661, 1.319], [3.935, 5.109, 0.064], [7.968, 9.275, 7.526], [3.681, 7.231, 8.549], [7.458, 1.45, 9.344], [4.732, 7.735, 6.203], [0.464, 3.573, 7.594], [6.05, 3.548, 0.394], [2.545, 9.641, 1.943], [5.523, 9.114, 8.219], [0.504, 2.036, 2.835], [0.795, 2.688, 5.384], [5.906, 7.29, 3.851], [8.731, 7.043, 9.559], [3.585, 2.516, 0.692], [8.871, 4.005, 3.405], [3.066, 2.368, 8.145], [0.439, 5.838, 5.259], [8.107, 6.273, 6.618], [2.682, 1.222, 4.021], [1.266, 3.303, 9.965], [2.117, 3.925, 3.791], [3.762, 5.917, 4.609], [5.633, 3.032, 7.54], [6.335, 0.884, 5.606], [9.481, 8.369, 5.596], [4.909, 0.665, 3.105], [3.596, 4.832, 7.528], [2.98, 9.48, 7.276], [2.347, 5.988, 2.487], [9.887, 9.711, 1.188], [0.851, 5.734, 8.931], [8.479, 6.775, 3.913], [7.383, 8.851, 2.416], [3.585, 8.601, 4.05], [5.977, 5.874, 8.329], [6.418, 3.284, 4.564], [1.397, 7.848, 0.315], [8.3, 1.453, 4.145], [3.577, 3.128, 5.706]], "Si": [[9.447, 9.24, 6.967], [4.566, 3.806, 0.967], [4.096, 3.25, 7.208], [2.441, 2.155, 9.622], [8.941, 2.463, 2.961], [3.458, 9.998, 3.223], [7.515, 2.796, 0.207], [0.297, 7.323, 9.193], [3.313, 5.021, 3.291], [4.218, 8.472, 7.587], [1.555, 2.38, 3.993], [1.573, 9.894, 7.996], [0.186, 4.174, 9.09], [4.489, 7.39, 4.645], [7.275, 7.288, 2.864], [8.509, 5.751, 0.661], [7.316, 2.168, 5.321], [9.127, 6.761, 5.448], [4.404, 5.772, 8.61], [9.866, 2.308, 6.679], [1.364, 9.49, 0.837]]}}, "run_times": ["a learned potential's quench at 7 K/ps in LAMMPS, 4 melts to a run, 4 runs (399 to 404 atoms): 3,985 to 4,316 s each on 4 vCPUs (AMD EPYC).", "a learned potential's quench of 6 small cells in LAMMPS (79 atoms): 214 s on 4 vCPUs (AMD EPYC).", "r²SCAN relaxation, 6 runs (79 to 81 atoms): 22 to 37 s each on 16 vCPUs (AMD EPYC).", "r²SCAN single point, 6 runs (79 to 81 atoms): 5 to 11 s each on 16 vCPUs (AMD EPYC).", "HSE06 single point, 6 runs (79 to 81 atoms): 14 to 31 s each on 16 vCPUs (AMD EPYC, Intel Xeon)."]}